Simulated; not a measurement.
{"material": "P6₃/mmc WS₂(0001) on C2/c SnNb₂O₆(100)", "family": "junctions of semiconductors and insulators", "design": {"substrate": "SnNb2O6", "film": "WS2", "fit": 1}, "method": "One abrupt interface between two stoichiometric slabs in vacuum, at 0 K, with the film strained to the substrate. Each crystal was relaxed beforehand in r²SCAN+rVV10 in VASP. The learned potential PET-MAD ranked its faces and endings, and with D3 chose the arrangement, and but for a ferromagnet set the film's thinning and inner displacements and each slab's far face, which DFT holds as they are. r²SCAN+rVV10 in our DFT code (PAW, 480 eV, dipole correction) relaxed up to 6 Å on each side of the interface, and the same atoms of each slab alone, for up to three pairs of endings. The values are those of the pair with the highest work of separation less what its two cuts cost in the potential. Band edges are those of the unstrained bulk crystals in HSE06, plus any spin–orbit shift from r²SCAN in VASP, lined up by the atoms' potentials in each slab's middle, and followed to the interface along any field there.", "check_against_measurements": {"summary": "The valence offsets were compared with published measurements on 103 pairs, whatever face was measured, and the conduction offsets on 40, many of them derived from measured gaps. They were 0.91 and 0.93 eV off (root mean square). Half of the valence offsets were within 0.38 eV, but 19 missed by over 1 eV, and the worst by 3.9 eV. Sorted afterwards, those with a face that is said to be made neutral by a partly filled plane, or with a warning of a field, did no better than predicting no change, and those with a gap of over 6 eV were about 1.2 eV off. The work and the dipole are unchecked. About a fifth of the library was added after this comparison: most of its magnets, ordered alloys and semimetals, every crystal of over 24 atoms, and those with Pr, Nd or a noble gas.", "properties": {"valence offset": {"bar": "missed, with a mean error in a change of 0.92 eV, against a bar of 0.35 and 1.76 for predicting no change", "least_change_taken_as_resolved": "0.95 eV"}, "conduction offset": {"bar": "missed, with a mean error in a change of 0.70 eV, against a bar of 0.35 and 1.42 for predicting no change", "least_change_taken_as_resolved": "0.95 eV"}}}, "known_limit": "An outer plane is only partly filled on SnNb₂O₆(100) (which keeps Sn of a plane of Sn₂). Such a face's bare levels may be far from a real surface's, and so may the line-up where the crystals hardly bond. The comparison with measurements didn't count these among its partly filled polar planes. Our DFT code often warns that a k-mesh, which is shifted off Γ, lacks the crystal's symmetry. For 107 bulk crystals with that warning, the HSE06 gaps were within 0.1 eV of VASP's. Its effect on the slabs is untested.", "warnings": ["Nothing tests whether the two crystals would react, or whether this interface could be grown. Other faces, endings or oxygen contents can give very different values."], "caution": "Some of these results are doubtful; see the notes after them.", "substrate": {"formula": "SnNb2O6", "space_group": "C2/c", "lattice_lengths_A": [17.081, 4.876, 5.55], "face": "(100)", "cells_in_the_ending": 1, "outer_planes_before_relaxing": "Sn, O₂ at 1.2 Å, O₂ at 2.4 Å, Nb₂ at 2.9 Å", "hse06_gap_eV": 2.48, "spin_orbit_coupling_included": true, "bare_ionisation_energy_eV": 5.57, "bare_electron_affinity_eV": 3.09}, "film": {"formula": "WS2", "space_group": "P6_3/mmc", "lattice_lengths_A": [3.167, 3.167, 12.419], "face": "(0001)", "cells_in_the_ending": 1, "outer_planes_before_relaxing": "S, W at 1.6 Å", "hse06_gap_eV": 1.5, "spin_orbit_coupling_included": true, "bare_ionisation_energy_eV": 5.55, "bare_electron_affinity_eV": 4.05}, "fit": "6 cells of WS₂(0001) on 2 of SnNb₂O₆(100), with [1-100] along [001], in 54.1 Å² and 180 atoms; the film is strained by +2.6% and +1.2% in the plane and −0.4% along its normal", "values": {"valence_offset_eV": 0.14, "conduction_offset_eV": -0.84, "work_of_separation_J_per_m2": 0.22, "shortest_distance_across_A": 3.42, "interface_dipole_eV": 0.12, "alignment": "between types I and II, as the two valence edges are nearly level"}, "standard_errors": {}, "definitions": {"valence_offset_eV": "The film's valence edge less the substrate's.", "conduction_offset_eV": "The film's conduction edge less the substrate's.", "work_of_separation_J_per_m2": "The energy to part the interface into two relaxed slabs, with the film still strained.", "shortest_distance_across_A": "The shortest distance between an atom of the substrate and one of the film.", "interface_dipole_eV": "How far joining raises the film's levels against the substrate's, from where a common vacuum level puts them."}, "search": ["the learned potential PET-MAD, with D3's dispersion, relaxed 32 placings, and has a work of separation of 0.28 J/m² for this one", "SnNb₂O₆ ends, before relaxing and in one cell of its face, in Sn, O₂ at 1.2 Å, O₂ at 2.4 Å, Nb₂ at 2.9 Å", "WS₂ ends, before relaxing and in one cell of its face, in S, W at 1.6 Å"], "other_endings": [], "bonding": "shortest distance across 3.42 Å (S–Sn, the film's atom first); contacts within 1.17 times their covalent radii and 0.7 Å of both atoms' shortest: none", "structure": {"cell_A": [[0.0, 5.55, 0.0], [-9.753, 0.0, 0.0], [0.0, 0.0, 64.0]], "symbols": "Sn O O O O Nb Nb O O O O Nb Nb O O O O Sn Sn O O O O Nb Nb O O O O Nb Nb O O O O Sn Sn O O O O Nb Nb O O O O Nb Nb O O O O Sn Sn O O O O Nb Nb O O O O Nb Nb O O O O Sn Sn O O O O Nb Nb O O O O Nb Nb O O O O Sn Sn O O O O Nb Nb O O O O Nb Nb O O O O Sn S W S S W S S W S S W S S W S S W S S W S S W S S W S S W S S W S S W S S W S S W S S W S S W S S W S S W S S W S S W S S W S S W S S W S S W S", "substrate_atoms": 108, "positions_from_the_learned_potential_A": [[-3.87, 0.71, 7.41], [-2.9, 4.57, 8.19], [-2.26, 1.7, 8.31], [-4.77, 2.81, 9.35], [-0.08, 0.15, 9.26], [-3.61, 4.15, 9.82], [-1.34, 1.46, 9.86], [-2.69, 0.39, 10.75], [-2.16, 3.18, 10.72], [-4.62, 4.39, 11.72], [-0.28, 1.6, 11.78], [-3.71, 0.62, 12.62], [-1.17, 3.4, 12.62], [-2.64, 2.05, 13.08], [-2.24, 4.83, 13.08], [-4.49, 0.19, 14.28], [-0.39, 2.97, 14.28], [-1.14, 1.09, 15.52], [-3.74, 3.86, 15.52], [-0.39, 4.76, 16.75], [-4.49, 1.98, 16.75], [-2.24, 2.9, 17.95], [-2.64, 0.12, 17.95], [-1.17, 4.33, 18.41], [-3.71, 1.55, 18.41], [-0.31, 0.59, 19.26], [-4.57, 3.37, 19.26], [-2.13, 4.51, 20.31], [-2.75, 1.73, 20.31], [-1.27, 0.77, 21.16], [-3.61, 3.55, 21.16], [-0.2, 2.2, 21.62], [-4.67, 4.98, 21.62], [-2.05, 0.34, 22.82], [-2.83, 3.12, 22.82], [-3.58, 1.24, 24.06], [-1.3, 4.01, 24.06], [-2.83, 4.91, 25.29], [-2.05, 2.13, 25.29], [-4.67, 3.05, 26.49], [-0.2, 0.27, 26.49], [-3.6, 4.46, 26.96], [-1.28, 1.68, 26.95], [-2.71, 0.72, 27.84], [-2.15, 3.49, 27.79], [-4.59, 4.69, 28.83], [-0.3, 1.89, 28.87], [-3.7, 0.94, 29.77], [-1.09, 3.63, 29.7], [-2.61, 2.35, 30.23], [-2.31, 5.0, 30.25], [-4.38, 0.49, 31.4], [-0.25, 3.35, 31.29], [-3.39, 4.3, 32.12], [-8.75, 0.71, 7.41], [-7.78, 4.57, 8.19], [-7.14, 1.7, 8.31], [-9.64, 2.81, 9.35], [-4.96, 0.15, 9.26], [-8.49, 4.15, 9.82], [-6.22, 1.46, 9.86], [-7.57, 0.39, 10.75], [-7.04, 3.18, 10.72], [-9.5, 4.39, 11.72], [-5.16, 1.6, 11.78], [-8.58, 0.62, 12.62], [-6.05, 3.4, 12.62], [-7.52, 2.05, 13.08], [-7.11, 4.83, 13.08], [-9.37, 0.19, 14.28], [-5.26, 2.97, 14.28], [-6.02, 1.09, 15.52], [-8.61, 3.86, 15.52], [-5.26, 4.76, 16.75], [-9.37, 1.98, 16.75], [-7.11, 2.9, 17.95], [-7.52, 0.12, 17.95], [-6.05, 4.33, 18.41], [-8.58, 1.55, 18.41], [-5.18, 0.59, 19.26], [-9.45, 3.37, 19.26], [-7.01, 4.51, 20.31], [-7.62, 1.73, 20.31], [-6.14, 0.77, 21.16], [-8.48, 3.55, 21.16], [-5.08, 2.2, 21.62], [-9.55, 4.98, 21.62], [-6.93, 0.34, 22.82], [-7.7, 3.12, 22.82], [-8.46, 1.24, 24.06], [-6.17, 4.01, 24.06], [-7.7, 4.91, 25.29], [-6.93, 2.13, 25.29], [-9.55, 3.05, 26.49], [-5.08, 0.27, 26.49], [-8.47, 4.46, 26.96], [-6.16, 1.68, 26.95], [-7.59, 0.72, 27.84], [-7.02, 3.49, 27.79], [-9.47, 4.69, 28.84], [-5.18, 1.89, 28.87], [-8.58, 0.93, 29.79], [-5.95, 3.63, 29.71], [-7.49, 2.36, 30.26], [-7.18, 5.0, 30.24], [-9.24, 0.44, 31.41], [-5.1, 3.39, 31.29], [-8.26, 4.19, 32.08], [-1.04, 1.76, 56.59], [-9.17, 0.84, 55.04], [-1.04, 1.76, 53.5], [-9.17, 0.83, 50.44], [-1.04, 1.75, 48.9], [-9.17, 0.83, 47.35], [-1.04, 1.75, 44.26], [-9.17, 0.83, 42.71], [-1.04, 1.75, 41.17], [-9.18, 2.68, 38.18], [-1.05, 3.6, 36.63], [-9.18, 2.68, 35.09], [-4.29, 1.76, 56.59], [-2.67, 0.84, 55.04], [-4.29, 1.76, 53.5], [-2.67, 0.83, 50.44], [-4.29, 1.75, 48.9], [-2.67, 0.83, 47.35], [-4.29, 1.75, 44.26], [-2.67, 0.83, 42.71], [-4.29, 1.75, 41.17], [-2.68, 2.68, 38.18], [-4.3, 3.6, 36.63], [-2.67, 2.67, 35.1], [-2.67, 4.53, 56.59], [-1.04, 3.61, 55.04], [-2.67, 4.53, 53.5], [-1.04, 3.61, 50.44], [-2.67, 4.53, 48.9], [-1.04, 3.61, 47.35], [-2.67, 4.53, 44.26], [-1.04, 3.61, 42.71], [-2.67, 4.53, 41.17], [-1.05, 5.46, 38.18], [-2.67, 0.82, 36.64], [-1.05, 5.45, 35.08], [-7.54, 1.76, 56.59], [-5.92, 0.84, 55.04], [-7.55, 1.76, 53.5], [-5.92, 0.83, 50.44], [-7.55, 1.75, 48.9], [-5.92, 0.83, 47.35], [-7.54, 1.75, 44.26], [-5.92, 0.83, 42.71], [-7.54, 1.75, 41.17], [-5.93, 2.69, 38.18], [-7.55, 3.61, 36.63], [-5.92, 2.69, 35.08], [-5.92, 4.53, 56.59], [-4.29, 3.61, 55.04], [-5.92, 4.53, 53.5], [-4.29, 3.61, 50.44], [-5.92, 4.53, 48.9], [-4.29, 3.61, 47.35], [-5.92, 4.53, 44.26], [-4.29, 3.61, 42.71], [-5.92, 4.53, 41.17], [-4.3, 5.46, 38.18], [-5.93, 0.84, 36.64], [-4.3, 5.46, 35.09], [-9.17, 4.53, 56.59], [-7.55, 3.61, 55.04], [-9.17, 4.53, 53.5], [-7.55, 3.61, 50.44], [-9.17, 4.53, 48.9], [-7.55, 3.61, 47.35], [-9.17, 4.53, 44.26], [-7.54, 3.61, 42.71], [-9.17, 4.53, 41.17], [-7.55, 5.46, 38.18], [-9.18, 0.83, 36.63], [-7.55, 5.47, 35.1]], "relaxed_positions_A": [[-3.87, 0.71, 7.41], [-2.9, 4.57, 8.19], [-2.26, 1.7, 8.31], [-4.77, 2.81, 9.35], [-0.08, 0.15, 9.26], [-3.61, 4.15, 9.82], [-1.34, 1.46, 9.86], [-2.69, 0.39, 10.75], [-2.16, 3.18, 10.72], [-4.62, 4.39, 11.72], [-0.28, 1.6, 11.78], [-3.71, 0.62, 12.62], [-1.17, 3.4, 12.62], [-2.64, 2.05, 13.08], [-2.24, 4.83, 13.08], [-4.49, 0.19, 14.28], [-0.39, 2.97, 14.28], [-1.14, 1.09, 15.52], [-3.74, 3.86, 15.52], [-0.39, 4.76, 16.75], [-4.49, 1.98, 16.75], [-2.24, 2.9, 17.95], [-2.64, 0.12, 17.95], [-1.17, 4.33, 18.41], [-3.71, 1.55, 18.41], [-0.31, 0.59, 19.26], [-4.57, 3.37, 19.26], [-2.13, 4.51, 20.31], [-2.75, 1.73, 20.31], [-1.27, 0.77, 21.16], [-3.61, 3.55, 21.16], [-0.2, 2.2, 21.62], [-4.67, 4.98, 21.62], [-2.05, 0.34, 22.82], [-2.83, 3.12, 22.82], [-3.58, 1.24, 24.06], [-1.3, 4.01, 24.06], [-2.83, 4.91, 25.29], [-2.05, 2.13, 25.29], [-4.67, 3.05, 26.49], [-0.2, 0.27, 26.49], [-3.6, 4.47, 26.95], [-1.28, 1.69, 26.94], [-2.71, 0.72, 27.85], [-2.15, 3.49, 27.79], [-4.59, 4.69, 28.83], [-0.31, 1.88, 28.86], [-3.7, 0.95, 29.76], [-1.1, 3.64, 29.68], [-2.63, 2.37, 30.24], [-2.31, 5.01, 30.25], [-4.4, 0.46, 31.37], [-0.26, 3.32, 31.27], [-3.41, 4.26, 32.06], [-8.75, 0.71, 7.41], [-7.78, 4.57, 8.19], [-7.14, 1.7, 8.31], [-9.64, 2.81, 9.35], [-4.96, 0.15, 9.26], [-8.49, 4.15, 9.82], [-6.22, 1.46, 9.86], [-7.57, 0.39, 10.75], [-7.04, 3.18, 10.72], [-9.5, 4.39, 11.72], [-5.16, 1.6, 11.78], [-8.58, 0.62, 12.62], [-6.05, 3.4, 12.62], [-7.52, 2.05, 13.08], [-7.11, 4.83, 13.08], [-9.37, 0.19, 14.28], [-5.26, 2.97, 14.28], [-6.02, 1.09, 15.52], [-8.61, 3.86, 15.52], [-5.26, 4.76, 16.75], [-9.37, 1.98, 16.75], [-7.11, 2.9, 17.95], [-7.52, 0.12, 17.95], [-6.05, 4.33, 18.41], [-8.58, 1.55, 18.41], [-5.18, 0.59, 19.26], [-9.45, 3.37, 19.26], [-7.01, 4.51, 20.31], [-7.62, 1.73, 20.31], [-6.14, 0.77, 21.16], [-8.48, 3.55, 21.16], [-5.08, 2.2, 21.62], [-9.55, 4.98, 21.62], [-6.93, 0.34, 22.82], [-7.7, 3.12, 22.82], [-8.46, 1.24, 24.06], [-6.17, 4.01, 24.06], [-7.7, 4.91, 25.29], [-6.93, 2.13, 25.29], [-9.55, 3.05, 26.49], [-5.08, 0.27, 26.49], [-8.48, 4.47, 26.95], [-6.16, 1.69, 26.94], [-7.59, 0.72, 27.85], [-7.02, 3.49, 27.79], [-9.47, 4.68, 28.83], [-5.19, 1.89, 28.86], [-8.58, 0.94, 29.77], [-5.96, 3.64, 29.68], [-7.51, 2.37, 30.26], [-7.18, 5.0, 30.24], [-9.25, 0.42, 31.38], [-5.11, 3.35, 31.27], [-8.27, 4.17, 32.03], [-1.06, 1.79, 56.79], [-9.18, 0.87, 55.24], [-1.06, 1.79, 53.7], [-9.18, 0.87, 50.64], [-1.06, 1.79, 49.1], [-9.18, 0.87, 47.55], [-1.05, 1.79, 44.46], [-9.18, 0.86, 42.91], [-1.05, 1.79, 41.37], [-9.18, 2.69, 38.21], [-1.06, 3.6, 36.67], [-9.19, 2.68, 35.13], [-4.31, 1.79, 56.79], [-2.68, 0.87, 55.24], [-4.31, 1.79, 53.7], [-2.68, 0.87, 50.64], [-4.31, 1.79, 49.1], [-2.68, 0.87, 47.55], [-4.31, 1.79, 44.46], [-2.68, 0.86, 42.91], [-4.31, 1.79, 41.37], [-2.68, 2.68, 38.21], [-4.31, 3.6, 36.67], [-2.68, 2.67, 35.13], [-2.68, 4.57, 56.79], [-1.06, 3.64, 55.24], [-2.68, 4.56, 53.7], [-1.06, 3.64, 50.64], [-2.68, 4.56, 49.1], [-1.06, 3.64, 47.55], [-2.68, 4.56, 44.46], [-1.05, 3.64, 42.91], [-2.68, 4.56, 41.37], [-1.06, 5.45, 38.22], [-2.68, 0.82, 36.68], [-1.05, 5.46, 35.12], [-7.56, 1.79, 56.79], [-5.93, 0.87, 55.24], [-7.56, 1.79, 53.7], [-5.93, 0.87, 50.64], [-7.56, 1.79, 49.1], [-5.93, 0.87, 47.55], [-7.56, 1.79, 44.46], [-5.93, 0.86, 42.91], [-7.56, 1.79, 41.37], [-5.93, 2.69, 38.21], [-7.56, 3.61, 36.66], [-5.93, 2.69, 35.11], [-5.93, 4.57, 56.79], [-4.31, 3.64, 55.24], [-5.93, 4.56, 53.7], [-4.31, 3.64, 50.64], [-5.93, 4.56, 49.1], [-4.31, 3.64, 47.55], [-5.93, 4.56, 44.46], [-4.31, 3.64, 42.91], [-5.93, 4.56, 41.37], [-4.31, 5.46, 38.21], [-5.93, 0.84, 36.68], [-4.31, 5.47, 35.13], [-9.18, 4.57, 56.79], [-7.56, 3.64, 55.24], [-9.18, 4.56, 53.7], [-7.56, 3.64, 50.64], [-9.18, 4.56, 49.1], [-7.56, 3.64, 47.55], [-9.18, 4.56, 44.46], [-7.56, 3.64, 42.91], [-9.18, 4.56, 41.37], [-7.56, 5.46, 38.22], [-9.19, 0.83, 36.68], [-7.56, 5.48, 35.14]], "largest_force_eV_per_A": 0.052}, "notes_on_the_results": {"warnings": ["The interface has rearranged, moving an atom of S in WS₂ by 1.8 Å. The work includes that, and another search could end elsewhere."]}, "run_times": ["structure search with the learned potential PET-MAD and D3 (180 atoms): 481 s on 16 vCPUs (AMD EPYC).", "r²SCAN+rVV10 potentials and edges of a bulk crystal in our DFT code, 2 runs (6 to 18 atoms): 7 to 25 s each on 16 vCPUs (AMD EPYC, Intel Xeon).", "HSE06 band edges of a bulk crystal in our DFT code (18 atoms): 12 s on 60 vCPUs (AMD EPYC).", "HSE06 band edges of a bulk crystal in our DFT code (6 atoms): 10 s on 16 vCPUs (AMD EPYC).", "r²SCAN+rVV10 relaxation of a slab in our DFT code, 3 runs (72 to 180 atoms): 44 to 632 s each on 16 vCPUs (AMD EPYC, Intel Xeon).", "r²SCAN+rVV10 single point of a slab in our DFT code, 3 runs (72 to 180 atoms): 32 to 150 s each on 16 vCPUs (AMD EPYC, Intel Xeon)."]}